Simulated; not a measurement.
{"stack": "amorphous Al₂O₃ on monolayer WSe₂", "model": "The clean cell has 220 atoms and is 13.2 × 11.4 Å in the plane. It repeats 6 Å of monolayer WSe₂ and 13 Å of amorphous Al₂O₃, with no vacuum. The periodic stack alternates unstrained monolayer WSe₂ with amorphous Al₂O₃, whose outermost O atoms are 11 Å apart, across van der Waals gaps. The oxide's faces have 2.7 H atoms per nm², in six hydroxyl groups and one water molecule that is bound to Al. The oxide was melted and quenched alone, between flat walls, on the learned potential NEP89, and then annealed on the learned potential PET-MAD, while a restraint kept the film from polarising along the normal. This one was chosen from 8 that r²SCAN+rVV10 relaxed, by their energies, gaps, built-in fields and odd coordinations. r²SCAN+rVV10 aged it by keeping whichever of 126 local disturbances lowered it, and relaxed its atoms and its period. It is one model of many possible local structures.", "method": "Plane-wave PAW DFT, with waves that fade out about a cutoff of 510 eV and end at 561, the one k-point (¼, ¼, ¼) and 0.01 eV of Gaussian smearing. The meta-GGA r²SCAN and the screened hybrid HSE06 each relaxed all the atoms, at a fixed lattice. In this stack r²SCAN has rVV10 and HSE06 has D3(BJ), and the others have no dispersion. A layer's band edges are calculated apart, in the same functional on a k-mesh, and lined up by the potential at its inner atoms. They are the bulk material's, and lack a thin layer's confinement, though a monolayer's are those of the lone sheet. A crystal's have r²SCAN's shift from spin–orbit coupling, which nothing else has, and a glass's lie in the tails of its bands. The edges of WSe₂ are its lone monolayer's, over the whole zone and with r²SCAN's shift from spin–orbit coupling. The edges of amorphous Al₂O₃ are the mean highest filled and lowest empty levels of 6 bulk cells of about 110 atoms. They lie in its bands' tails, lack spin–orbit coupling, and in HSE06 scatter by 0.16 and 0.10 eV. Learned potentials quenched those cells, which were picked from more for a low energy and a wide gap, and DFT relaxed them.", "known_errors": "Against 36 measured valence offsets at insulators, HSE06 was 0.73 eV off on average (36% of their size), mostly too low. That missed our marks, but beat predicting no change between like cases. Against 21 measured barriers for electrons, counted from either edge of the channel, HSE06 was 0.62 eV off on average (19% of their size). That missed our marks, but beat predicting no change between like cases. Laboratories differ by over 1 eV on several of these pairs, and many samples have an interlayer that these stacks lack. So small an interface with a glass has a dipole of its own: over the unstrained models of SiO₂ on Si(001), HSE06's barrier for holes runs from 3.4 to 4.1 eV, a range of 18%.", "band_offsets": [{"at": "interface 1, monolayer WSe₂ under amorphous Al₂O₃", "from": "monolayer WSe₂", "into": "amorphous Al₂O₃", "barrier for holes, eV": {"HSE06": 2.42, "HISS": 3.01, "TASK": 1.9, "r²SCAN": 1.76}, "barrier for electrons, eV": {"HSE06": 1.27, "HISS": 1.68, "TASK": 2.72, "r²SCAN": 1.12}}, {"at": "interface 2, monolayer WSe₂ over amorphous Al₂O₃", "from": "monolayer WSe₂", "into": "amorphous Al₂O₃", "barrier for holes, eV": {"HSE06": 2.2, "HISS": 2.79, "TASK": 1.66, "r²SCAN": 1.53}, "barrier for electrons, eV": {"HSE06": 1.49, "HISS": 1.9, "TASK": 2.97, "r²SCAN": 1.36}}], "layers": [{"material": "monolayer WSe₂", "heights_angstrom": [0.0, 6.5], "monolayer_gap_eV": {"HSE06": 1.75, "HISS": 1.82, "TASK": 1.49, "r²SCAN": 1.41}, "HSE06's slope of an electron's energy along z, eV/nm, by a fit that is drawn towards zero where the sites scatter": -0.04}, {"material": "amorphous Al₂O₃", "heights_angstrom": [6.5, 19.3], "bulk_gap_eV": {"HSE06": 5.44, "HISS": 6.51, "TASK": 6.12, "r²SCAN": 4.29}, "HSE06's slope of an electron's energy along z, eV/nm, by a fit that is drawn towards zero where the sites scatter": 0.19}], "this_cell's_own_gap_at_its_k_point_eV": {"HSE06": 2.47, "HISS": 2.56, "TASK": 2.16, "r²SCAN": 2.07}, "structure_in_HSE06": {"lattice_angstrom": [[13.198, 0.0, 0.0], [0.0, 11.43, 0.0], [0.0, 0.0, 19.301]], "symbols": ["W", "Se", "Se", "Se", "Se", "W", "Se", "Se", "W", "Se", "Se", "W", "Se", "Se", "Se", "Se", "W", "Se", "Se", "W", "Se", "Se", "W", "Se", "Se", "W", "Se", "Se", "W", "Se", "Se", "W", "Se", "Se", "W", "Se", "Se", "W", "Se", "Se", "W", "W", "Se", "Se", "W", "Se", "Se", "W", "Al", "Al", "Al", "Al", "Al", "Al", "Al", "Al", "Al", "Al", "Al", "Al", "Al", "Al", "Al", "Al", "Al", "Al", "Al", "Al", "Al", "Al", "Al", "Al", "Al", "Al", "Al", "Al", "Al", "Al", "Al", "Al", "Al", "Al", "Al", "Al", "Al", "Al", "Al", "Al", "Al", "Al", "Al", "Al", "Al", "Al", "Al", "Al", "Al", "Al", "Al", "Al", "Al", "Al", "Al", "Al", "Al", "Al", "Al", "Al", "Al", "Al", "Al", "Al", "O", "O", "O", "O", "O", "O", "O", "O", "O", "O", "O", "O", "O", "O", "O", "O", "O", "O", "O", "O", "O", "O", "O", "O", "O", "O", "O", "O", "O", "O", "O", "O", "O", "O", "O", "O", "O", "O", "O", "O", "O", "O", "O", "O", "O", "O", "O", "O", "O", "O", "O", "O", "O", "O", "O", "O", "O", "O", "O", "O", "O", "O", "O", "O", "O", "O", "O", "O", "O", "O", "O", "O", "O", "O", "O", "O", "O", "O", "O", "O", "O", "O", "O", "O", "O", "O", "O", "O", "O", "O", "O", "O", "O", "O", "O", "O", "O", "O", "O", "O", "H", "H", "H", "H", "H", "H", "H", "H"], "positions_angstrom": [[12.22, 11.35, 3.29], [0.69, 0.87, 4.92], [0.68, 0.87, 1.65], [12.22, 3.74, 4.96], [12.2, 3.76, 1.69], [2.34, 11.34, 3.26], [3.98, 0.87, 4.92], [3.97, 0.88, 1.6], [0.68, 2.78, 3.3], [2.33, 3.74, 4.94], [2.31, 3.72, 1.62], [12.21, 5.66, 3.32], [0.7, 6.6, 4.92], [0.65, 6.59, 1.63], [12.23, 9.45, 4.93], [12.21, 9.46, 1.62], [5.62, 11.35, 3.25], [7.26, 0.87, 4.92], [7.28, 0.89, 1.61], [3.97, 2.78, 3.27], [5.61, 3.74, 4.93], [5.62, 3.72, 1.62], [2.33, 5.63, 3.26], [3.98, 6.59, 4.9], [3.97, 6.57, 1.58], [0.67, 8.5, 3.26], [2.35, 9.43, 4.89], [2.31, 9.45, 1.59], [8.91, 11.35, 3.27], [10.56, 0.86, 4.94], [10.57, 0.89, 1.65], [7.27, 2.78, 3.29], [8.9, 3.74, 4.96], [8.92, 3.74, 1.65], [5.62, 5.64, 3.26], [7.25, 6.61, 4.92], [7.28, 6.57, 1.6], [3.97, 8.48, 3.22], [5.6, 9.44, 4.88], [5.62, 9.45, 1.58], [10.56, 2.79, 3.31], [8.92, 5.65, 3.3], [10.56, 6.62, 4.95], [10.57, 6.61, 1.66], [7.26, 8.49, 3.24], [8.89, 9.44, 4.9], [8.93, 9.45, 1.61], [10.57, 8.51, 3.29], [10.83, 9.99, 13.07], [8.53, 8.95, 11.13], [2.99, 8.67, 12.0], [9.66, 5.93, 16.66], [1.18, 8.97, 14.28], [2.45, 10.28, 9.37], [2.73, 7.32, 9.05], [2.73, 1.95, 13.88], [5.19, 3.2, 13.9], [11.81, 7.06, 14.28], [11.72, 4.71, 12.18], [8.98, 2.82, 17.0], [3.22, 0.53, 16.62], [4.41, 6.43, 16.33], [10.92, 4.75, 8.84], [11.22, 4.05, 15.32], [12.97, 2.19, 8.46], [8.09, 6.73, 13.15], [10.64, 0.64, 15.72], [0.27, 1.84, 16.64], [5.05, 0.41, 8.99], [0.2, 7.81, 16.75], [5.78, 10.15, 16.38], [6.09, 1.77, 16.68], [7.94, 4.96, 8.82], [9.23, 4.43, 11.24], [5.37, 3.29, 8.7], [8.24, 10.91, 16.53], [7.5, 0.99, 14.13], [10.57, 9.46, 9.07], [10.57, 8.94, 16.11], [3.64, 3.49, 16.69], [2.63, 5.09, 13.71], [0.9, 4.81, 16.7], [1.01, 5.96, 11.13], [7.57, 7.63, 16.07], [5.31, 8.93, 8.5], [3.51, 0.6, 11.66], [0.49, 3.54, 14.37], [7.93, 3.75, 13.87], [3.04, 8.97, 16.64], [3.95, 10.38, 14.12], [2.61, 2.01, 9.08], [8.03, 10.89, 8.38], [0.9, 2.78, 11.5], [8.56, 0.27, 11.45], [6.14, 1.79, 11.54], [10.69, 7.25, 11.29], [12.87, 7.4, 8.74], [8.26, 2.34, 9.11], [6.64, 4.7, 16.53], [7.37, 9.64, 13.6], [0.21, 10.57, 16.51], [6.01, 4.73, 11.58], [10.59, 1.91, 13.22], [3.6, 4.6, 10.19], [13.18, 9.2, 11.38], [10.63, 0.41, 8.06], [0.31, 0.5, 13.47], [5.36, 6.3, 8.9], [13.0, 10.58, 8.6], [11.95, 0.72, 11.15], [5.75, 7.65, 11.5], [4.99, 6.45, 13.79], [7.78, 5.98, 16.86], [6.62, 0.45, 8.32], [6.96, 9.35, 7.81], [9.71, 10.28, 7.78], [13.15, 1.73, 10.23], [10.99, 2.31, 14.98], [0.5, 10.54, 14.69], [12.14, 8.98, 8.36], [3.57, 6.18, 14.82], [2.06, 3.66, 17.35], [5.85, 6.94, 15.43], [1.86, 1.0, 12.53], [9.42, 7.7, 16.51], [12.17, 9.07, 16.87], [4.08, 10.39, 16.94], [7.07, 3.39, 8.32], [2.88, 9.1, 14.83], [12.22, 4.27, 13.83], [4.87, 4.8, 16.97], [2.88, 8.67, 10.21], [11.11, 5.94, 15.47], [10.48, 5.48, 18.15], [6.59, 3.27, 12.63], [4.22, 7.5, 8.12], [5.91, 8.01, 9.83], [5.28, 3.37, 10.53], [6.6, 0.15, 17.07], [1.79, 3.44, 13.06], [4.37, 7.78, 12.62], [9.07, 10.08, 12.49], [11.66, 6.46, 12.66], [0.22, 7.64, 14.93], [0.39, 6.27, 17.45], [6.14, 1.8, 14.91], [9.1, 1.14, 8.23], [1.4, 2.24, 7.92], [4.28, 1.93, 8.4], [4.3, 1.87, 12.79], [0.73, 10.09, 10.03], [10.64, 5.5, 10.66], [9.43, 4.17, 15.92], [1.32, 7.6, 8.0], [5.09, 0.62, 10.73], [11.67, 3.26, 8.36], [9.45, 5.43, 7.95], [6.9, 8.91, 12.02], [7.17, 3.1, 17.23], [7.89, 8.02, 14.34], [10.23, 2.86, 18.22], [12.79, 2.16, 18.39], [2.71, 0.48, 10.01], [12.63, 10.82, 12.24], [6.55, 4.29, 14.84], [12.82, 3.6, 16.24], [7.59, 5.01, 10.67], [6.43, 6.34, 12.63], [5.58, 9.96, 14.6], [9.77, 8.21, 9.9], [8.73, 2.19, 13.77], [3.6, 10.35, 12.4], [9.08, 7.44, 11.98], [10.23, 0.92, 11.66], [2.01, 6.19, 12.49], [9.31, 3.7, 9.55], [7.93, 10.86, 14.78], [4.51, 4.75, 13.01], [9.93, 10.47, 16.53], [6.86, 6.12, 8.15], [4.34, 1.87, 17.14], [12.02, 6.03, 8.35], [4.91, 5.9, 10.65], [12.34, 0.6, 7.69], [3.66, 3.2, 14.94], [8.97, 1.19, 16.4], [12.25, 0.51, 16.52], [10.98, 8.68, 14.37], [3.33, 0.46, 14.85], [1.41, 4.9, 15.03], [11.36, 11.04, 9.65], [11.46, 8.84, 11.72], [7.73, 1.73, 10.65], [1.31, 8.86, 12.54], [1.52, 0.5, 17.06], [0.94, 1.85, 14.84], [10.43, 3.47, 12.16], [0.12, 7.42, 10.48], [1.48, 10.54, 7.83], [8.73, 5.09, 13.12], [4.39, 4.72, 8.53], [1.36, 9.17, 16.98], [4.22, 10.3, 8.61], [0.06, 4.44, 11.27], [12.55, 1.83, 12.64], [7.18, 9.22, 16.8], [10.81, 0.07, 14.04], [8.37, 10.47, 10.11], [2.47, 3.18, 10.43], [2.31, 5.84, 9.87], [7.06, 0.42, 12.55], [3.76, 7.61, 17.33], [7.44, 8.51, 7.76], [1.39, 7.47, 7.04], [1.71, 11.15, 7.12], [9.54, 6.24, 7.45], [11.8, 2.36, 18.35], [13.2, 2.84, 18.93], [10.41, 3.82, 18.39], [11.38, 5.8, 18.22]]}, "run_times": ["r²SCAN relaxation (220 atoms): 133 s on 16 vCPUs (AMD EPYC).", "r²SCAN single point with a search for lower states in the DFT code (220 atoms): 331 s on 16 vCPUs (AMD EPYC).", "HSE06 relaxation (220 atoms): 34 s on one H200.", "HSE06 single point with a search for lower states in the DFT code (220 atoms): 45 s on one H200.", "HISS single point with a search for lower states in the DFT code (220 atoms): 72 s on one H100.", "TASK single point with a search for lower states in the DFT code (220 atoms): 304 s on 16 vCPUs (AMD EPYC)."]}